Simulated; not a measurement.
{"formula": "Gd4GeO8", "space_group": "Pnma", "property": "magnetic ground state among collinear orders", "method": {"name": "r²SCAN", "program": "dft", "known_error": "On compounds whose moments are Gd's in our tests, it told rightly whether a magnet has a net moment or is an antiferromagnet in 74 of 88, and gave a net moment to 14 of the 68 antiferromagnets. Its competing phases and elements may have used one too. Put on one zero, their energies agreed within 0.13 meV per atom in nine of ten, but about one magnetic run in fifty ended in another state."}, "notes": ["The moments are spins alone, and a site's is that within a sphere whose radius is about 0.4 of its atom's shortest bond.", "A label such as Gd1 counts that element's sites, in the structure's order.", "The gap in r²SCAN is typically 20 to 30% too narrow, by our tests."], "caution": "Some of these results are doubtful; see the notes after them.", "structure": {"cell": {"a": 18.364, "b": 7.23, "c": 5.525}, "sites": [["Gd", "4c", 0.0191, 0.25, 0.0235], ["Gd", "4c", 0.216, 0.25, 0.0287], ["Gd", "8d", 0.0986, 0.0059, 0.5285], ["Ge", "4c", 0.3191, 0.25, 0.4909], ["O", "4c", 0.1206, 0.25, 0.274], ["O", "4c", 0.122, 0.25, 0.774], ["O", "4c", 0.3358, 0.25, 0.807], ["O", "4c", 0.3993, 0.25, 0.3126], ["O", "8d", 0.0086, 0.5241, 0.259], ["O", "8d", 0.2277, 0.5578, 0.8722]], "relaxed_in": "r²SCAN", "starting_structure": "a guess, made by putting other elements into another crystal's structure, and relaxing or resizing it with learned potentials"}, "values": {"magnetic_order": "antiferromagnetic", "kind_of_order_is_decided_in_this_method": false, "net_moment_μB_per_formula_unit": 0.0, "site_moments_μB": {"Gd1": [6.86, -6.86], "Gd2": [6.83, -6.83], "Gd3": [6.84, -6.84]}, "list_of_orders": [{"order": "the ground state's order (spins opposed in all of the Gd3–Gd3 pairs at 3.53 Å, half of the Gd1–Gd3 pairs at 3.57 Å, all of the Gd1–Gd2 pairs at 3.62 Å, half of the Gd1–Gd3 pairs at 4.17 Å and none of the Gd2–Gd2 pairs at 4.72 Å)", "energy_meV_per_magnetic_atom": -3.8}, {"order": "spins opposed in half of the Gd3–Gd3 pairs at 3.53 Å, 3/4 of the Gd1–Gd3 pairs at 3.57 Å, all of the Gd1–Gd2 pairs at 3.62 Å, 1/4 of the Gd1–Gd3 pairs at 4.17 Å and all of the Gd2–Gd2 pairs at 4.72 Å", "energy_meV_per_magnetic_atom": -3.8}, {"order": "spins opposed in none of the Gd3–Gd3 pairs at 3.53 Å, all of the Gd1–Gd3 pairs at 3.57 Å, all of the Gd1–Gd2 pairs at 3.62 Å, none of the Gd1–Gd3 pairs at 4.17 Å and all of the Gd2–Gd2 pairs at 4.72 Å", "energy_meV_per_magnetic_atom": -3.7}, {"order": "parallel spins", "energy_meV_per_magnetic_atom": 0}]}, "ground_state": {"method": "r²SCAN", "program": "dft", "energy_above_hull_meV_per_atom": 0}, "notes_on_the_results": {"notes": ["By their coarse meshes of k-points, the list's energies can be several meV off.", "The magnetic order is undecided, since the lowest states are too close to rank with confidence. One of them has a net moment of 7.0 μB per formula unit, and the values are for another. Spins are opposed in all of the Gd3–Gd3 pairs at 3.53 Å and in half of the Gd1–Gd3 pairs at 3.57 Å. The pairs that O bridges at over 140° are Gd–O–Gd at 4.72 Å (144°), all parallel.", "This is the lowest state found from 85 collinear starts. The list's distances and energies, per Gd, are from rougher runs with fewer k-points, on the structure relaxed from parallel spins. With the full k-points, and relaxed only where that promised a gain, this state lies 3.8 meV per Gd below parallel spins. Relaxing this order promised next to no gain, so its structure is the one to which the parallel start relaxed. The list leaves out further states, from −3.6 up."]}}